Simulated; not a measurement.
{"material": "Pnma SrZnO₂(001) on Fd-3m MgAl₂O₄(111)", "family": "junctions of semiconductors and insulators", "design": {"substrate": "MgAl2O4", "film": "SrZnO2", "fit": 1}, "method": "One abrupt interface between two stoichiometric slabs in vacuum, at 0 K, with the film strained to the substrate. Indices are on the axes of each space group's standard setting. Each crystal was relaxed beforehand in r²SCAN+rVV10 in VASP. The learned potential PET-MAD ranked its faces and endings, and with D3 chose the arrangement, and but for magnetic metals and some other magnets set the film's thinning and inner displacements and each slab's far face, which DFT holds as they are. r²SCAN+rVV10 in our DFT code (PAW, 480 eV, dipole correction) relaxed up to 6 Å on each side of the interface, and the same atoms of each slab alone, for up to three pairs of endings. The values are those of the pair with the highest work of separation less the cost of its two cuts, which is the potential's less what the bare slabs gain in DFT. Band edges are those of the unstrained bulk crystals in HSE06, plus any spin–orbit shift from r²SCAN in VASP, lined up by the atoms' potentials in each slab's middle, and followed to the interface along any field there.", "check_against_measurements": {"summary": "The valence offsets were compared with published measurements on 103 pairs, whatever face was measured, and the conduction offsets on 40, many of them derived from measured gaps. They were 0.91 and 0.93 eV off (root mean square). Half of the valence offsets were within 0.38 eV, but 19 missed by over 1 eV, and the worst by 3.9 eV. Sorted afterwards, those with a face that is said to be made neutral by a partly filled plane, or with a warning of a field, did no better than predicting no change, and those with a gap of over 6 eV were about 1.2 eV off. The work and the dipole are unchecked. About a fifth of the library was added after this comparison: most of its magnets, ordered alloys and semimetals, every crystal of over 24 atoms, and those with Pr, Nd or a noble gas.", "properties": {"valence offset": {"bar": "missed, with a mean error in a change of 0.92 eV, against a bar of 0.35 and 1.76 for predicting no change", "least_change_taken_as_resolved": "0.95 eV"}, "conduction offset": {"bar": "missed, with a mean error in a change of 0.70 eV, against a bar of 0.35 and 1.42 for predicting no change", "least_change_taken_as_resolved": "0.95 eV"}}}, "known_limit": "Our DFT code often warns that a k-mesh, which is shifted off Γ, lacks the crystal's symmetry. For 107 bulk crystals with that warning, the HSE06 gaps were within 0.1 eV of VASP's. Its effect on the slabs is untested.", "warnings": ["Nothing tests how far the two crystals would react in time, or whether this interface could be grown. Other faces, endings or oxygen contents can give very different values."], "caution": "Some of these results are doubtful; see the notes after them.", "substrate": {"formula": "MgAl2O4", "space_group": "Fd-3m", "lattice_lengths_A": [8.062, 8.062, 8.062], "face": "(111)", "cells_in_the_ending": 2, "outer_planes_before_relaxing": "Al, Mg₂ at 0.6 Å, O₈ at 1.3 Å, Al₆ at 2.3 Å", "on_the_relaxed_bare_face": "each element's outermost atom lies at a depth of 0.0 Å for O, 0.6 Å for Al and 0.8 Å for Mg", "hse06_gap_eV": 7.27, "r2scan_rvv10_gap_without_spin_orbit_coupling_eV": 6.22, "spin_orbit_coupling_included": false, "bare_ionisation_energy_eV": 6.77, "bare_electron_affinity_eV": -0.5}, "film": {"formula": "SrZnO2", "space_group": "Pnma", "lattice_lengths_A": [5.791, 3.333, 11.318], "face": "(001)", "cells_in_the_ending": 1, "outer_planes_before_relaxing": "O, SrZn at 1.0 Å, O₂ at 2.4 Å", "on_the_relaxed_bare_face": "each element's outermost atom lies at a depth of 0.0 Å for O, 0.7 Å for Zn and 1.0 Å for Sr", "note": "The lattice lengths are the unstrained crystal's, and the bare levels the strained film's.", "hse06_gap_eV": 3.86, "r2scan_rvv10_gap_without_spin_orbit_coupling_eV": 2.74, "spin_orbit_coupling_included": true, "bare_ionisation_energy_eV": 6.58, "bare_electron_affinity_eV": 2.72}, "fit": "3 cells of SrZnO₂(001) on 2 of MgAl₂O₄(111), with [100] along [1-10], in 56.3 Å² and 208 atoms; the film is strained by −1.2% and −1.6% in the plane and +0.9% along its normal", "values": {"valence_offset_eV": 1.49, "conduction_offset_eV": -1.93, "work_of_separation_J_per_m2": 2.45, "shortest_distance_across_A": 1.75, "interface_dipole_eV": 1.3, "alignment": "straddling (type I), with the lower conduction edge in SrZnO₂ and the higher valence edge in SrZnO₂"}, "standard_errors": {"valence_offset_eV": 0.09, "conduction_offset_eV": 0.09, "interface_dipole_eV": 0.09}, "definitions": {"valence_offset_eV": "The film's valence edge less the substrate's.", "conduction_offset_eV": "The film's conduction edge less the substrate's.", "work_of_separation_J_per_m2": "The energy to part the interface into two relaxed slabs, with the film still strained.", "shortest_distance_across_A": "The shortest distance between an atom of the substrate and one of the film.", "interface_dipole_eV": "How far joining raises the film's levels against the substrate's, from where a common vacuum level puts them.", "standard_errors": "Rough allowances for tied endings, a field in a slab, charge in r²SCAN's bands or a semimetal's gap on the k-mesh. They aren't statistical, and leave out the method's own error."}, "search": ["the learned potential PET-MAD, with D3's dispersion, relaxed 32 placings, and has a work of separation of 2.53 J/m² for this one", "MgAl₂O₄(111) is made neutral by a partly filled outer plane, and ends, before relaxing and in 2 cells of its face, in Al, Mg₂ at 0.6 Å, O₈ at 1.3 Å, Al₆ at 2.3 Å", "SrZnO₂ ends, before relaxing and in one cell of its face, in O, SrZn at 1.0 Å, O₂ at 2.4 Å"], "other_endings": [], "bonding": "shortest distance across 1.75 Å (O–Al, the film's atom first); contacts within 1.17 times their covalent radii and 0.7 Å of both atoms' shortest: O–Al 1.8 per nm² at 1.75 Å, O–Mg 3.6 per nm² at 2.00–2.03 Å, Sr–O 8.9 per nm² at 2.36–2.80 Å", "structure": {"cell_A": [[-2.85, 4.937, 0.0], [-8.551, -4.937, 0.0], [0.0, 0.0, 56.0]], "symbols": "Al Mg Mg O O O O O O O O Al Al Al Al Al Al O O O O O O O O Mg Mg Al Al Mg Mg O O O O O O O O Al Al Al Al Al Al O O O O O O O O Mg Mg Al Al Mg Mg O O O O O O O O Al Al Al Al Al Al O O O O O O O O Mg Mg Al Al Mg Mg O O O O O O O O Al Al Al Al Al Al O O O O O O O O Mg Mg Al O Zn Sr O O Sr Zn O O Zn Sr O O Sr Zn O O Zn Sr O O Sr Zn O O Zn Sr O O Sr Zn O O Zn Sr O O Sr Zn O O Zn Sr O O Sr Zn O O Zn Sr O O Sr Zn O O Zn Sr O O Sr Zn O O Zn Sr O O Sr Zn O O Zn Sr O O Sr Zn O O Zn Sr O O Sr Zn O O Zn Sr O O Sr Zn O", "substrate_atoms": 112, "positions_from_the_learned_potential_A": [[-5.71, 3.28, 7.3], [-8.65, 1.59, 7.68], [-2.75, 1.71, 7.75], [-7.18, -2.41, 8.38], [-4.18, -2.41, 8.1], [-8.53, -0.07, 8.38], [-4.41, 2.51, 8.09], [-9.87, -2.41, 8.43], [-2.88, -0.14, 8.08], [-2.87, 4.93, 8.41], [-5.69, 0.01, 8.42], [-4.37, -0.79, 9.39], [-4.16, 4.18, 9.41], [-5.72, 1.55, 9.39], [-9.93, -0.8, 9.28], [-7.17, -0.85, 9.25], [-8.51, -3.26, 9.28], [-2.85, -1.64, 10.18], [-8.52, -1.63, 10.36], [-6.94, 0.78, 10.52], [-7.32, -4.22, 10.51], [-5.65, -1.46, 10.52], [-1.31, 0.7, 10.52], [-4.38, 0.76, 10.46], [-2.9, 3.45, 10.52], [-8.59, 1.62, 11.09], [-2.81, 1.67, 11.14], [-8.54, -4.93, 11.69], [-5.72, -0.01, 11.71], [-5.7, 3.29, 12.2], [-8.55, -1.65, 12.25], [-4.43, -0.73, 12.93], [-1.27, -0.73, 12.93], [-5.7, 1.47, 12.93], [-10.13, -0.73, 12.93], [-6.97, -0.73, 12.93], [-8.55, -3.47, 12.93], [-5.7, -3.29, 13.06], [-2.85, 1.65, 13.06], [-1.43, 0.82, 14.03], [-7.13, -4.11, 14.03], [-2.85, 3.29, 14.03], [-7.13, 0.82, 14.03], [-4.28, 0.82, 14.03], [-5.7, -1.65, 14.03], [-0.0, -0.0, 15.01], [-5.7, -0.0, 15.01], [-4.12, 2.38, 15.14], [-4.43, -2.56, 15.14], [-2.85, 0.18, 15.14], [-6.97, -2.56, 15.14], [-1.58, 2.38, 15.14], [-8.55, 0.18, 15.14], [-2.85, -1.65, 15.78], [-8.55, -1.65, 15.78], [-5.7, -3.29, 16.36], [-2.85, 1.65, 16.36], [-0.0, -0.0, 16.94], [-5.7, -0.0, 16.94], [-1.58, 0.91, 17.59], [-6.97, -4.03, 17.59], [-2.85, 3.11, 17.59], [-7.28, 0.91, 17.59], [-4.12, 0.91, 17.59], [-5.7, -1.82, 17.59], [-2.85, -1.65, 17.71], [-8.55, -1.65, 17.71], [-7.13, -2.47, 18.69], [-4.28, -2.47, 18.69], [-8.55, 0.0, 18.69], [-4.28, 2.47, 18.69], [-1.43, 2.47, 18.69], [-2.85, -0.0, 18.69], [-5.7, -3.29, 19.66], [-2.85, 1.65, 19.66], [-9.82, -0.91, 19.79], [-1.58, -0.91, 19.79], [-8.55, -3.11, 19.79], [-4.12, -0.91, 19.79], [-7.28, -0.91, 19.79], [-5.7, 1.82, 19.79], [-8.54, -4.93, 20.44], [-5.7, -0.01, 20.47], [-5.67, 3.27, 20.99], [-8.58, -1.63, 21.0], [-5.75, -3.21, 21.59], [-2.8, 1.7, 21.6], [-7.28, -2.28, 22.24], [-4.14, -2.39, 22.31], [-8.58, -0.09, 22.17], [-4.46, 2.5, 22.22], [-9.81, -2.31, 22.21], [-2.81, -0.17, 22.16], [-8.56, -4.86, 22.36], [-5.68, -0.11, 22.51], [-4.08, -0.76, 23.28], [-1.4, -0.77, 23.36], [-5.68, 1.68, 23.4], [-10.02, -0.76, 23.38], [-7.32, -0.74, 23.26], [-8.57, -3.22, 23.42], [-5.69, 3.3, 24.32], [-8.57, -1.56, 24.29], [-6.91, 0.63, 24.52], [-7.23, -4.08, 24.4], [-5.62, -1.69, 26.03], [-1.39, 0.81, 24.37], [-4.38, 0.62, 24.52], [-2.89, 3.44, 24.3], [-8.53, 1.32, 25.41], [-2.83, 1.77, 25.16], [-5.65, 0.02, 25.66], [-5.44, -2.2, 48.7], [-3.79, -1.78, 47.95], [-6.57, -0.26, 47.72], [-5.91, 1.89, 46.63], [-4.52, -0.52, 46.34], [-5.2, -2.63, 45.18], [-5.24, 0.73, 45.08], [-6.86, 0.24, 44.08], [-3.97, -1.47, 43.2], [-5.55, -2.03, 42.17], [-5.58, 1.32, 42.16], [-6.27, -0.77, 40.88], [-7.69, 1.7, 40.72], [-4.15, -1.15, 39.44], [-6.98, 0.44, 39.43], [-5.39, 1.0, 38.4], [-5.43, -2.21, 37.49], [-3.85, -1.66, 36.46], [-6.67, -0.07, 36.45], [-5.98, 2.02, 35.17], [-4.55, -0.45, 35.01], [-5.25, -2.54, 33.73], [-5.27, 0.81, 33.72], [-6.86, 0.26, 32.68], [-3.96, -1.43, 31.79], [-5.55, -1.95, 30.81], [-5.57, 1.32, 30.76], [-6.3, -0.76, 29.43], [-7.67, 1.79, 29.36], [-3.99, -1.16, 28.1], [-7.1, 0.43, 28.1], [-5.45, 0.98, 27.11], [-8.29, -3.85, 48.7], [-6.64, -3.42, 47.95], [-9.42, -1.9, 47.72], [-8.76, 0.24, 46.63], [-7.37, -2.16, 46.34], [-8.05, -4.28, 45.18], [-8.09, -0.91, 45.08], [-9.71, -1.41, 44.08], [-6.82, -3.12, 43.2], [-8.4, -3.67, 42.17], [-8.43, -0.33, 42.16], [-9.12, -2.42, 40.88], [-10.54, 0.05, 40.72], [-7.0, -2.8, 39.44], [-9.83, -1.2, 39.43], [-8.24, -0.65, 38.4], [-8.28, -3.86, 37.49], [-6.7, -3.31, 36.46], [-9.52, -1.71, 36.45], [-8.83, 0.37, 35.17], [-7.4, -2.09, 35.01], [-8.1, -4.18, 33.73], [-8.12, -0.84, 33.72], [-9.71, -1.39, 32.68], [-6.85, -3.1, 31.74], [-8.46, -3.75, 30.66], [-8.45, -0.29, 30.8], [-9.01, -2.31, 29.49], [-10.55, 0.01, 29.27], [-6.96, -2.81, 28.24], [-9.75, -1.31, 28.05], [-8.73, 0.14, 27.04], [-2.59, -0.56, 48.7], [-0.94, -0.13, 47.95], [-3.72, 1.39, 47.72], [-3.06, 3.53, 46.63], [-1.67, 1.13, 46.34], [-2.35, -0.98, 45.18], [-2.39, 2.38, 45.08], [-4.0, 1.89, 44.08], [-1.12, 0.17, 43.2], [-2.7, -0.38, 42.17], [-2.73, 2.96, 42.16], [-3.42, 0.88, 40.88], [-4.84, 3.34, 40.72], [-1.3, 0.5, 39.44], [-4.13, 2.09, 39.43], [-2.54, 2.64, 38.4], [-2.58, -0.57, 37.49], [-1.0, -0.02, 36.46], [-3.82, 1.58, 36.45], [-3.13, 3.67, 35.17], [-1.7, 1.2, 35.01], [-2.4, -0.89, 33.73], [-2.42, 2.45, 33.72], [-4.01, 1.9, 32.68], [-1.1, 0.16, 31.79], [-2.6, -0.4, 30.68], [-2.7, 2.93, 30.71], [-3.51, 0.8, 29.53], [-4.83, 3.25, 29.29], [-0.15, -0.06, 26.19], [-3.97, 2.01, 28.09], [-2.5, 2.54, 26.97]], "relaxed_positions_A": [[-5.71, 3.28, 7.3], [-8.65, 1.59, 7.68], [-2.75, 1.71, 7.75], [-7.18, -2.41, 8.38], [-4.18, -2.41, 8.1], [-8.53, -0.07, 8.38], [-4.41, 2.51, 8.09], [-9.87, -2.41, 8.43], [-2.88, -0.14, 8.08], [-2.87, 4.93, 8.41], [-5.69, 0.01, 8.42], [-4.37, -0.79, 9.39], [-4.16, 4.18, 9.41], [-5.72, 1.55, 9.39], [-9.93, -0.8, 9.28], [-7.17, -0.85, 9.25], [-8.51, -3.26, 9.28], [-2.85, -1.64, 10.18], [-8.52, -1.63, 10.36], [-6.94, 0.78, 10.52], [-7.32, -4.22, 10.51], [-5.65, -1.46, 10.52], [-1.31, 0.7, 10.52], [-4.38, 0.76, 10.46], [-2.9, 3.45, 10.52], [-8.59, 1.62, 11.09], [-2.81, 1.67, 11.14], [-8.54, -4.93, 11.69], [-5.72, -0.01, 11.71], [-5.7, 3.29, 12.2], [-8.55, -1.65, 12.25], [-4.43, -0.73, 12.93], [-1.27, -0.73, 12.93], [-5.7, 1.47, 12.93], [-10.13, -0.73, 12.93], [-6.97, -0.73, 12.93], [-8.55, -3.47, 12.93], [-5.7, -3.29, 13.06], [-2.85, 1.65, 13.06], [-1.43, 0.82, 14.03], [-7.13, -4.11, 14.03], [-2.85, 3.29, 14.03], [-7.13, 0.82, 14.03], [-4.28, 0.82, 14.03], [-5.7, -1.65, 14.03], [0.0, 0.0, 15.01], [-5.7, 0.0, 15.01], [-4.12, 2.38, 15.14], [-4.43, -2.56, 15.14], [-2.85, 0.18, 15.14], [-6.97, -2.56, 15.14], [-1.58, 2.38, 15.14], [-8.55, 0.18, 15.14], [-2.85, -1.65, 15.78], [-8.55, -1.65, 15.78], [-5.7, -3.29, 16.36], [-2.85, 1.65, 16.36], [0.0, 0.0, 16.94], [-5.7, 0.0, 16.94], [-1.58, 0.91, 17.59], [-6.97, -4.03, 17.59], [-2.85, 3.11, 17.59], [-7.28, 0.91, 17.59], [-4.12, 0.91, 17.59], [-5.7, -1.82, 17.59], [-2.85, -1.65, 17.71], [-8.55, -1.65, 17.71], [-7.13, -2.47, 18.69], [-4.28, -2.47, 18.69], [-8.55, 0.0, 18.69], [-4.28, 2.47, 18.69], [-1.43, 2.47, 18.69], [-2.85, 0.0, 18.69], [-5.7, -3.29, 19.66], [-2.85, 1.65, 19.66], [-9.82, -0.91, 19.79], [-1.58, -0.91, 19.79], [-8.55, -3.11, 19.79], [-4.12, -0.91, 19.79], [-7.28, -0.91, 19.79], [-5.7, 1.82, 19.79], [-8.55, -4.93, 20.44], [-5.7, -0.01, 20.48], [-5.67, 3.27, 20.99], [-8.58, -1.63, 21.0], [-5.75, -3.22, 21.59], [-2.8, 1.69, 21.6], [-7.28, -2.29, 22.25], [-4.14, -2.39, 22.31], [-8.58, -0.09, 22.18], [-4.45, 2.51, 22.23], [-9.81, -2.31, 22.22], [-2.81, -0.17, 22.17], [-8.56, -4.87, 22.37], [-5.68, -0.1, 22.53], [-4.08, -0.77, 23.29], [-1.39, -0.78, 23.36], [-5.67, 1.68, 23.41], [-10.01, -0.76, 23.38], [-7.32, -0.74, 23.27], [-8.57, -3.23, 23.42], [-5.69, 3.29, 24.33], [-8.56, -1.57, 24.31], [-6.91, 0.63, 24.53], [-7.23, -4.09, 24.4], [-5.62, -1.69, 26.05], [-1.39, 0.8, 24.37], [-4.38, 0.62, 24.53], [-2.88, 3.44, 24.31], [-8.52, 1.33, 25.41], [-2.83, 1.77, 25.16], [-5.64, 0.03, 25.67], [-5.46, -2.18, 48.71], [-3.81, -1.76, 47.97], [-6.59, -0.23, 47.74], [-5.92, 1.91, 46.65], [-4.54, -0.5, 46.35], [-5.22, -2.61, 45.2], [-5.26, 0.76, 45.09], [-6.87, 0.26, 44.09], [-3.99, -1.45, 43.22], [-5.57, -2.0, 42.18], [-5.59, 1.34, 42.17], [-6.29, -0.75, 40.89], [-7.71, 1.72, 40.73], [-4.17, -1.13, 39.45], [-7.0, 0.46, 39.44], [-5.41, 1.02, 38.41], [-5.45, -2.19, 37.5], [-3.87, -1.64, 36.47], [-6.69, -0.05, 36.46], [-6.0, 2.04, 35.18], [-4.57, -0.43, 35.02], [-5.26, -2.52, 33.74], [-5.29, 0.83, 33.73], [-6.87, 0.28, 32.7], [-3.96, -1.42, 31.8], [-5.56, -1.95, 30.82], [-5.58, 1.33, 30.78], [-6.31, -0.76, 29.45], [-7.68, 1.8, 29.38], [-4.02, -1.16, 28.13], [-7.11, 0.44, 28.12], [-5.46, 0.97, 27.13], [-8.31, -3.83, 48.71], [-6.66, -3.4, 47.97], [-9.44, -1.88, 47.74], [-8.77, 0.26, 46.65], [-7.39, -2.14, 46.35], [-8.07, -4.25, 45.2], [-8.11, -0.89, 45.09], [-9.72, -1.38, 44.09], [-6.84, -3.1, 43.22], [-8.42, -3.65, 42.18], [-8.44, -0.31, 42.17], [-9.14, -2.39, 40.89], [-10.56, 0.08, 40.73], [-7.02, -2.77, 39.45], [-9.85, -1.18, 39.44], [-8.26, -0.63, 38.41], [-8.3, -3.84, 37.5], [-6.72, -3.28, 36.47], [-9.54, -1.69, 36.46], [-8.85, 0.4, 35.18], [-7.42, -2.07, 35.02], [-8.11, -4.16, 33.74], [-8.14, -0.82, 33.73], [-9.72, -1.37, 32.7], [-6.86, -3.09, 31.76], [-8.47, -3.75, 30.67], [-8.46, -0.28, 30.81], [-9.01, -2.3, 29.51], [-10.55, 0.02, 29.28], [-6.97, -2.8, 28.23], [-9.76, -1.31, 28.06], [-8.74, 0.15, 27.06], [-2.61, -0.54, 48.71], [-0.96, -0.11, 47.97], [-3.74, 1.41, 47.74], [-3.07, 3.55, 46.65], [-1.69, 1.15, 46.35], [-2.37, -0.96, 45.2], [-2.41, 2.4, 45.09], [-4.02, 1.91, 44.09], [-1.14, 0.2, 43.22], [-2.72, -0.36, 42.18], [-2.74, 2.99, 42.17], [-3.44, 0.9, 40.89], [-4.86, 3.37, 40.73], [-1.32, 0.52, 39.45], [-4.14, 2.11, 39.44], [-2.56, 2.66, 38.41], [-2.6, -0.55, 37.5], [-1.02, 0.01, 36.47], [-3.84, 1.6, 36.46], [-3.15, 3.69, 35.18], [-1.72, 1.22, 35.02], [-2.41, -0.87, 33.74], [-2.44, 2.48, 33.73], [-4.02, 1.92, 32.7], [-1.11, 0.17, 31.81], [-2.6, -0.39, 30.69], [-2.71, 2.93, 30.73], [-3.52, 0.81, 29.54], [-4.84, 3.24, 29.31], [-0.12, -0.06, 26.18], [-3.98, 2.02, 28.09], [-2.5, 2.53, 26.98]], "largest_force_eV_per_A": 0.032}, "notes_on_the_results": {"warnings": ["The slab of MgAl₂O₄ carries a field, by which its levels are put 0.58 eV lower at the interface than in its middle. The values are less sure for that.", "Alone, the slab of MgAl₂O₄ has states deep in its gap, as a face that isn't fully reconstructed does. Its bare levels, the dipole and the work may therefore be far from a real surface's, and so may the line-up where the crystals hardly bond.", "The slab of SrZnO₂ carries a field, by which its levels are put 0.17 eV higher at the interface than in its middle. The values are less sure for that.", "The joined cell has rearranged, moving an atom of O in MgAl₂O₄ by 1.6 Å and an atom of Sr in SrZnO₂ by 2.3 Å, and another search could end elsewhere.", "Alone, the slab of MgAl₂O₄ has rearranged, moving an atom of O by 1.6 Å, much as in the joined cell. Its bare levels are that slab's, and the work is measured against it."]}, "run_times": ["structure search with the learned potential PET-MAD and D3 (208 atoms): 793 s on 16 vCPUs (AMD EPYC).", "r²SCAN+rVV10 potentials and edges of a bulk crystal in our DFT code, 2 runs (14 to 16 atoms): 4 to 10 s each on 16 vCPUs (AMD EPYC, Intel Xeon).", "HSE06 band edges of a bulk crystal in our DFT code, 2 runs (14 to 16 atoms): 8 to 11 s each on 16 vCPUs (AMD EPYC, Intel Xeon).", "r²SCAN+rVV10 relaxation of a slab in our DFT code, 3 runs (96 to 208 atoms): 83 to 455 s each on 16 vCPUs (AMD EPYC).", "r²SCAN+rVV10 single point of a slab in our DFT code, 3 runs (96 to 208 atoms): 43 to 276 s each on 16 vCPUs (Intel Xeon)."]}